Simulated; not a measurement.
{"property": "how strain changes a point defect's energies", "host": "monoclinic HfO2", "formula": "HfO2", "defect": "N on a site of O paired with a vacancy of O", "symbol": "N_O–v_O", "method": "Plane-wave PAW DFT, in a supercell of 144 sites with one k-point away from Γ, Gaussian smearing of 0.01 eV and no symmetry, at 0 K and without vibrations, dispersion or spin–orbit coupling. Each charge starts from its own lowest site, structure and spin, which a search of many sites, rebonded shapes and random moves had found in r²SCAN and HSE06, without strain and with an older build. HSE06 relaxed the atoms to 0.005 eV/Å without strain, and to 0.01 at each strain of the series. DD-r²SCAN and r²SCAN each moved the atoms again, without strain. Each method has its own lattice and elastic constants, and its cutoff's middle is 510 eV in HSE06, 570 eV in DD-r²SCAN and 570 eV in r²SCAN. DD-r²SCAN is a dielectric-dependent global hybrid on r²SCAN, whose 22.0% of exact exchange is the inverse of r²SCAN's optical permittivity. Each relaxed cell was searched for lower electronic states, with an open shell's net spin held. A strained one starts from the unstrained structure and magnetic order, so another form may come lower under strain. Dipoles come from the stress less the perfect supercell's, averaged over the defect's own symmetry. Charged formation energies have Kumagai and Oba's correction, with r²SCAN's static permittivity and its slope in the strain. Their dipoles take the band edge's own slope, in place of the program's estimated offset.", "known_error": "Against measurements, and as a share of their mean size, HSE06 missed the volumes of 12 dopants in Si, Ge, GaAs and diamond by 20% on average, the pressure shifts of 16 levels in Si, Ge, GaAs and InP by 19%, and the traceless dipoles of 6 defects in Si and diamond by 26%, with every clear sign right. Most of those levels' shifts are largely the band's own. No other host was checked, and so no oxide or nitride.", "definitions": "Strain and stress are positive in tension. The conventional cell's a lies along x and its b in the plane of x and y, and tensors are listed as xx, yy, zz, yz, xz and xy. The elastic dipole is minus the formation energy's slope in the strain, with the atoms' chemical potentials fixed. The relaxation volume is that energy's slope in the pressure, where 1 Å³ is 6.24 meV/GPa. It's the crystal's change of volume at a fixed number of sites. An atom's listed neighbours are only its nearest, and may leave out bonds that are over about a tenth longer. So these volumes and the series leave out the new site that a vacancy's atom may take elsewhere, which its formation volume and enthalpy would include. A charged defect's values depend on where its electrons go, and have the Fermi level tied to the valence band's top unless they name the conduction band. Where a strain splits either edge, dipoles and slopes take its mean, while the series takes the highest valence state and the lowest conduction one. Under biaxial strain the crystal is a film on the named plane with a free face, and under uniaxial stress a bar along the named direction with free sides, both by linear elasticity. The values hold only for the printed form and its copies under the host's symmetry. Any form on an unlike site or along an unlike bond wasn't strained, though it can lie close in energy and have slopes of the other sign.", "notes": ["By the search it can also take the charge -2, +3, +4, +5, +6 and +7, at which it wasn't strained.", "All the methods share a supercell and k-point that needn't have the host's symmetry. Where an unpaired electron has nearly equal orbitals to choose from, that can pick one or turn the dipole."], "host_crystal": {"space_group": "P2_1/c", "a_b_c_Å": {"HSE06": [5.127, 5.174, 5.302], "DD-r²SCAN": [5.102, 5.164, 5.274], "r²SCAN": [5.113, 5.182, 5.295]}, "β_in_HSE06_degrees": 99.6, "volume_per_atom_Å3": {"HSE06": 11.56, "DD-r²SCAN": 11.42, "r²SCAN": 11.53}, "bulk_modulus_GPa": {"HSE06": 209, "DD-r²SCAN": 202, "r²SCAN": 195}, "elastic_constants_in_HSE06_GPa": {"C11": 358, "C12": 180, "C13": 107, "C15": 45, "C22": 421, "C23": 174, "C25": -9, "C33": 305, "C35": 2, "C44": 97, "C46": -11, "C55": 101, "C66": 141}, "band_gap_eV": {"HSE06": 5.72, "DD-r²SCAN": 6.59, "r²SCAN": 4.59}, "gap_under_pressure_meV_per_GPa": {"HSE06": 0.4, "DD-r²SCAN": 7.8, "r²SCAN": 5.4}, "dipole_to_add_per_unit_charge_for_the_conduction_band_in_HSE06_eV": [0.9, 1.7, -2.1, 0.0, -2.7, 0.0]}, "states": [{"charge": 1, "net_spin_μB": 0, "structure_in_HSE06": {"point_group_within_0.1_Å": "1", "in_words": "One N has 4 Hf at 2.06 to 2.29 Å, and lies 0.36 Å from a site of O, which in the perfect crystal has 4 neighbours at a mean 2.20 Å. A site of O, which in the perfect crystal has 3 neighbours at a mean 2.08 Å, is empty, with 3 Hf at 2.26 to 2.29 Å from its middle.", "nearest_atoms_Å": ["N 0.99 0.22 0.40", "Hf -0.19 -0.93 1.64", "Hf 0.34 1.44 -1.19", "Hf 2.34 -1.25 -0.65", "Hf -2.91 -1.39 -0.71", "Hf 1.93 1.70 1.88"]}, "Bader_charges_and_volumes_in_HSE06": "N -1.83 e and 15.9 Å³; the perfect host's Hf +2.77 e and 9.8 Å³; the perfect host's O -1.39 e and 12.5 Å³", "elastic_dipole_eV": {"HSE06": [-0.9, 1.0, 2.2, -0.8, 0.2, 3.3], "DD-r²SCAN": [-0.7, 1.1, 2.5, -0.7, 0.2, 3.2], "r²SCAN": [-0.6, 1.1, 2.2, -0.6, 0.1, 3.1]}, "relaxation_volume_Å3": {"HSE06": 0.6, "DD-r²SCAN": 0.8, "r²SCAN": 0.8}, "relaxation_volume_with_the_Fermi_level_at_the_conduction_band_Å3": {"HSE06": 0.6, "DD-r²SCAN": 2.1, "r²SCAN": 1.7}, "slopes_of_the_formation_energy": {"meV_per_%_of_biaxial_strain": {"(0 0 1)": {"HSE06": 19, "DD-r²SCAN": 19, "r²SCAN": 16}}, "meV_per_%_of_strain_under_uniaxial_stress": {"[1 0 0]": {"HSE06": 16, "DD-r²SCAN": 14, "r²SCAN": 12}}}}, {"charge": 0, "net_spin_μB": 1, "structure_in_HSE06": {"point_group_within_0.04_Å": "1", "in_words": "One N has 4 Hf at 2.09 to 2.21 Å, and lies 0.19 Å from a site of O, which in the perfect crystal has 4 neighbours at a mean 2.20 Å. A site of O, which in the perfect crystal has 3 neighbours at a mean 2.08 Å, is empty, with 3 Hf at 2.14 to 2.20 Å from its middle. The largest moments, in μB, are 0.30 on Hf, 0.20 on Hf and 0.20 on Hf.", "nearest_atoms_Å": ["N 1.07 0.23 0.42", "Hf -0.29 -0.90 1.53", "Hf 0.20 1.34 -1.16", "Hf -2.86 -1.35 -0.71", "Hf 1.86 1.68 1.86", "Hf 2.28 -1.26 -0.67"]}, "Bader_charges_and_volumes_in_HSE06": "N -1.86 e and 14.7 Å³", "elastic_dipole_eV": {"HSE06": [-0.1, -0.9, -0.4, -0.4, -0.7, 0.8], "DD-r²SCAN": [0.4, -0.9, 0.8, -0.4, -1.0, 0.6], "r²SCAN": [0.3, -0.9, 0.6, -0.3, -0.9, 0.6]}, "relaxation_volume_Å3": {"HSE06": -0.2, "DD-r²SCAN": 0.7, "r²SCAN": 0.5}, "slopes_of_the_formation_energy": {"meV_per_%_of_biaxial_strain": {"(0 0 1)": {"HSE06": 5, "DD-r²SCAN": 10, "r²SCAN": 8}}, "meV_per_%_of_strain_under_uniaxial_stress": {"[1 0 0]": {"HSE06": -6, "DD-r²SCAN": -12, "r²SCAN": -11}}}}, {"charge": -1, "net_spin_μB": 0, "structure_in_HSE06": {"point_group_within_0.1_Å": "1", "in_words": "One N has 4 Hf at 2.08 to 2.19 Å, and lies on a site of O, which in the perfect crystal has 4 neighbours at a mean 2.20 Å. A site of O, which in the perfect crystal has 4 neighbours at a mean 2.20 Å, is empty, with 4 Hf at 2.12 to 2.24 Å from its middle.", "nearest_atoms_Å": ["N 0.24 -1.23 0.09", "Hf 0.91 0.16 1.50", "Hf -0.83 -0.26 -1.48", "Hf 1.34 2.32 -1.07", "Hf -1.28 -2.36 1.07", "Hf 1.31 -2.76 -1.04", "Hf -1.31 2.77 1.10"]}, "Bader_charges_and_volumes_in_HSE06": "N -1.83 e and 13.9 Å³", "elastic_dipole_eV": {"HSE06": [4.5, -1.4, -1.1, 0.2, -0.2, 0.0], "DD-r²SCAN": [5.4, -1.5, 0.2, 0.2, -0.4, 0.0], "r²SCAN": [4.8, -1.5, -0.4, 0.2, -0.2, 0.1]}, "relaxation_volume_Å3": {"HSE06": 0.9, "DD-r²SCAN": 1.9, "r²SCAN": 1.4}, "relaxation_volume_with_the_Fermi_level_at_the_conduction_band_Å3": {"HSE06": 0.8, "DD-r²SCAN": 0.6, "r²SCAN": 0.5}, "slopes_of_the_formation_energy": {"meV_per_%_of_biaxial_strain": {"(0 0 1)": {"HSE06": -42, "DD-r²SCAN": -38, "r²SCAN": -38}}, "meV_per_%_of_strain_under_uniaxial_stress": {"[1 0 0]": {"HSE06": -53, "DD-r²SCAN": -61, "r²SCAN": -55}}}}], "levels": [{"transition": "(+1/0)", "above_the_valence_band_eV": {"HSE06": 4.05, "DD-r²SCAN": 4.47, "r²SCAN": 3.25}, "growth_of_its_distance_from_the_valence_band_meV_per_GPa": {"HSE06": -5, "DD-r²SCAN": -1, "r²SCAN": -2}, "growth_of_its_distance_from_the_conduction_band_meV_per_GPa": {"HSE06": 5, "DD-r²SCAN": 9, "r²SCAN": 7}}, {"transition": "(0/-1)", "notes": ["These charges' lowest forms are different centres, on unlike sites, along unlike axes or with their parts exchanged. So this level and its shifts hold only if the defect can move from one to the other."], "above_the_valence_band_eV": {"HSE06": 4.42, "DD-r²SCAN": 4.99, "r²SCAN": 3.69}, "growth_of_its_distance_from_the_valence_band_meV_per_GPa": {"HSE06": 7, "DD-r²SCAN": 8, "r²SCAN": 6}, "growth_of_its_distance_from_the_conduction_band_meV_per_GPa": {"HSE06": -6, "DD-r²SCAN": 0, "r²SCAN": 0}}], "agreement_of_the_methods": "Each of the defect's volumes and slopes has 3 methods. Of the 14 that aren't close to zero, they differ on the sign of 1 (the shift of (0/-1) from the conduction band), and their range is a median 39% of the largest size. They agree on the order of the charges' volumes.", "series_in_HSE06": {"hydrostatic_pressure": {"volume_change_%": [-1.5, 0.0, 1.5], "pressure_GPa": [3.05, 0.0, -3.16], "band_gap_eV": [5.732, 5.718, 5.723], "charge_+1": {"change_in_formation_energy_meV": [10, 0, -15], "the_same_at_the_conduction_band_meV": [24, 0, -10], "mean_distance_from_N_to_its_4_nearest_Hf_Å": [2.164, 2.178, 2.192], "mean_distance_from_an_empty_site_of_O_to_its_neighbours_Å": [2.265, 2.279, 2.294]}, "charge_0": {"change_in_formation_energy_meV": [3, 0, 5], "mean_distance_from_N_to_its_4_nearest_Hf_Å": [2.136, 2.148, 2.16], "mean_distance_from_an_empty_site_of_O_to_its_neighbours_Å": [2.145, 2.158, 2.174]}, "charge_-1": {"change_in_formation_energy_meV": [23, 0, -12], "mean_distance_from_N_to_its_4_nearest_Hf_Å": [2.125, 2.135, 2.146], "mean_distance_from_an_empty_site_of_O_to_its_neighbours_Å": [2.163, 2.179, 2.195]}, "(+1/0)_above_the_valence_band_eV": [4.046, 4.054, 4.074], "(0/-1)_between_different_centres_above_the_valence_band_eV": [4.445, 4.425, 4.408]}, "biaxial_strain_on_(0 0 1)": {"strain_%": [-2.0, -1.0, 0.0, 1.0, 2.0], "stress_GPa": [-8.91, -4.41, 0.0, 4.24, 8.28], "volume_change_per_unit_strain": 1.08, "band_gap_eV": [5.882, 5.782, 5.718, 5.67, 5.63], "rise_of_the_valence_top_beyond_its_mean_slope_meV": [-37, -8, 0, -7, -28], "charge_+1": {"change_in_formation_energy_meV": [-92, -32, 0, 8, -6], "the_same_at_the_conduction_band_meV": [72, 32, 0, -40, -94], "mean_distance_from_N_to_its_4_nearest_Hf_Å": [2.163, 2.17, 2.178, 2.186, 2.195], "mean_distance_from_an_empty_site_of_O_to_its_neighbours_Å": [2.249, 2.263, 2.279, 2.294, 2.31]}, "charge_0": {"change_in_formation_energy_meV": [-28, -10, 0, 0, -9], "mean_distance_from_N_to_its_4_nearest_Hf_Å": [2.133, 2.14, 2.148, 2.156, 2.163], "mean_distance_from_an_empty_site_of_O_to_its_neighbours_Å": [2.124, 2.14, 2.158, 2.176, 2.194]}, "charge_-1": {"change_in_formation_energy_meV": [95, 45, 0, -42, -86], "mean_distance_from_N_to_its_4_nearest_Hf_Å": [2.125, 2.13, 2.135, 2.141, 2.147], "mean_distance_from_an_empty_site_of_O_to_its_neighbours_Å": [2.159, 2.168, 2.179, 2.19, 2.2]}, "(+1/0)_above_the_valence_band_eV": [4.117, 4.076, 4.054, 4.046, 4.051], "(0/-1)_between_different_centres_above_the_valence_band_eV": [4.548, 4.48, 4.425, 4.382, 4.347]}, "uniaxial_stress_along_[1 0 0]": {"strain_%": [-1.0, 0.0, 1.0], "stress_GPa": [-2.48, 0.0, 2.59], "volume_change_per_unit_strain": 0.49, "band_gap_eV": [5.737, 5.718, 5.7], "charge_+1": {"change_in_formation_energy_meV": [-17, 0, 14], "the_same_at_the_conduction_band_meV": [2, 0, -4], "mean_distance_from_N_to_its_4_nearest_Hf_Å": [2.176, 2.178, 2.18], "mean_distance_from_an_empty_site_of_O_to_its_neighbours_Å": [2.275, 2.279, 2.283]}, "charge_0": {"change_in_formation_energy_meV": [6, 0, -7], "mean_distance_from_N_to_its_4_nearest_Hf_Å": [2.145, 2.148, 2.15], "mean_distance_from_an_empty_site_of_O_to_its_neighbours_Å": [2.154, 2.158, 2.163]}, "charge_-1": {"change_in_formation_energy_meV": [53, 0, -53], "mean_distance_from_N_to_its_4_nearest_Hf_Å": [2.133, 2.135, 2.138], "mean_distance_from_an_empty_site_of_O_to_its_neighbours_Å": [2.175, 2.179, 2.182]}, "(+1/0)_above_the_valence_band_eV": [4.077, 4.054, 4.033], "(0/-1)_between_different_centres_above_the_valence_band_eV": [4.471, 4.425, 4.379]}}, "run_times": ["HSE06 relaxation and search for lower states of the perfect supercell, in the DFT code (144 atoms): 42 s on one H200.", "HSE06 relaxation and search for lower states, in the DFT code, 3 runs (143 atoms): 43 to 51 s each on one H200.", "HSE06 relaxations and searches for lower states under strain of the perfect supercell, in the DFT code, 2 runs (144 atoms): 76 to 92 s each on one H200.", "HSE06 relaxations and searches for lower states under strain of the perfect supercell, in the DFT code (144 atoms): 138 s on one H100.", "HSE06 relaxations and searches for lower states under strain, in the DFT code, 3 runs (143 atoms): 234 to 283 s each on one H200.", "DD-r²SCAN relaxation and search for lower states of the perfect supercell, in the DFT code (144 atoms): 56 s on one H200.", "DD-r²SCAN relaxation and search for lower states, in the DFT code, 3 runs (143 atoms): 60 to 72 s each on one H200.", "r²SCAN relaxation and search for lower states of the perfect supercell, in the DFT code (144 atoms): 178 s on 16 vCPUs (AMD EPYC).", "r²SCAN relaxation and search for lower states, in the DFT code, 3 runs (143 atoms): 206 to 410 s each on 16 vCPUs (AMD EPYC)."]}